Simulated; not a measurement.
{"reaction": "WF6 + SiH2Cl2 → WHF5 + SiHCl2F", "what": "Exchange of ligands in the gas: F on W changes places with H on the Si of SiH2Cl2.", "about": "One reaction of two uncharged molecules in the gas. The first is a precursor for atomic layer or chemical vapour deposition, a fragment of one or the product of its earlier exchanges, and the other a co-reactant, etchant, by-product or radical that it may meet. Such reactions run where doses overlap, and are only analogues of those on a surface. The reaction was listed by rule, so the same pair may react faster in another way, and its molecules may never have been made. Each is taken as a monomer, though some, such as BH3 and many of Al's, dimerise. Formulas show which atoms are joined, and no multiple bonds.", "method": {"program": "PySCF 2.15.1, in Gaussian basis sets with density fitting. Elements beyond Kr have scalar-relativistic core potentials, and lighter ones no relativity.", "search": "The learned potential OrbMol-v2 searched each molecule's shapes, conformers and spins. It sought the path from random guesses with the bonds half made, and by drawing the free molecules together, and followed each saddle down on both sides. Isomers of one complex are taken to interconvert freely.", "structures": "The lowest few forms of each molecule and the lowest path's saddles were relaxed in ωB97X-D3(BJ), in def2-TZVP with def2-SVP on C and H. So were that path's intermediates, and the reactants' complex and the deepest one where the potential binds them by over 34 kJ/mol, in one whole spin. That functional also gave the harmonic vibrations (by finite differences), the dipoles, the Mayer bond orders and the Hirshfeld charges, whose free atoms are spherical, spin-restricted Hartree–Fock ones.", "energies": "Single points on those structures in def2-TZVPD, with no counterpoise correction. ωB97M-V is the main method, and each molecule has the spin that is lowest in it. Open shells are unrestricted, and so is a singlet saddle, pair's complex or molecule with a partly filled d shell, where ωB97X-D3(BJ) finds that lower. Those states were tested for stability only in that functional, from which the others start. The d⁰ molecules of Cr, Ru and Os were tested too, unless a doubt says otherwise, but are taken as open shells only where all four functionals prefer that by 8 kJ/mol or more, since exact exchange favours it. Other singlet molecules are restricted and untested. r²SCAN has no exact exchange, and usually puts barriers too low. Spin–orbit coupling is left out, but for the levels of free O, OH and halogen atoms, which are from separate first-order PBE0 runs in our DFT code.", "CCSD(T)": "On restricted Hartree–Fock orbitals with a frozen core, in def2-TZVPP, plus MP2's change on going to def2-QZVPP. It isn't extrapolated to a complete basis. Transition metals' outer s and p shells, and the d shells of Ga to Br and In to I, are correlated in these valence bases with no counterpoise correction, which overbinds their saddles and complexes (by up to 26 kJ/mol, or 39%, in a few tests in MP2).", "thermal_terms": "Ideal gases at 1 bar, of rigid rotors with unscaled harmonic vibrations, each in one conformer. The entropy of modes under about 100 cm⁻¹ is damped by Grimme's formula. All the methods share these terms.", "rates": "Transition-state theory from the free reactants over each saddle, with Eckart's tunnelling. That is in series with their meeting, as hard spheres 5 Å across, and with the products' parting, by detailed balance with such a meeting (or for a single product, with its falling apart at kT/h). They're forward rates, in the limit of high pressure, with any complex in a steady state. An error of 10 kJ/mol changes one eightfold at 300 °C. The shared entropies' error can be tenfold too, and isn't in the spread."}, "known_errors": ["Against measurements on small molecules, ωB97M-V missed three of our five marks. Its reaction enthalpies are off by 7 kJ/mol on average (8%) in 27 cases with no transition metal, which passed, and by 20 (24%) in 14 with one, which missed. Its 16 rates of abstraction are off threefold on average, which passed. Its 12 other rates are off twentyfold, and their changes between like cases by 106%, which missed. The worst are its only two of transition metals: Ti(NMe2)4 with NH3 is ten million times too slow, for no known reason, and Fe(CO)4 with H2, which changes spin, 20,000 times too fast. Its 20 activation energies are off by 7 kJ/mol (42%), which missed. In that order CCSD(T), which lacks that Ti case, is off by 6%, 16%, elevenfold, eightfold and 21%. Four more cases have no calculated rate. Nearly all the rates are of silanes and germanes, and none is of Mo, W, Ru, Rh or Ir, nor of an exchange between centres, a silylation, an addition to an oxo or a transfer of O.", "In 47 random cases with a rate, most of them small, a separate search from other random starts gave one over ten times higher in 1 (2%), by 300,000 times, and over ten times lower in 2.", "DFT refines only the potential's lowest saddle for a stage, unless that fails. "], "molecules": {"WF6": {"spin": "singlet", "reacting_bonds": ["W–F 1.84 Å, order 1.09"], "charges_e": ["W +0.99"], "dipole_D": 0.0, "symmetry_number": 24}, "SiH2Cl2": {"spin": "singlet", "reacting_bonds": ["Si–H 1.47 Å, order 0.94"], "charges_e": ["Si +0.35"], "dipole_D": 1.23, "symmetry_number": 2}, "WHF5": {"spin": "singlet", "reacting_bonds": ["W–H 1.71 Å, order 0.95"], "charges_e": ["W +0.91"], "dipole_D": 0.73, "symmetry_number": 1}, "SiHCl2F": {"spin": "singlet", "reacting_bonds": ["Si–F 1.59 Å, order 1.15"], "charges_e": ["Si +0.43"], "dipole_D": 1.05, "symmetry_number": 1}}, "reaction_enthalpy_at_298_K_kJ_mol": {"ωB97M-V": 24.6, "PW6B95-D3(BJ)": 28.0, "PBE0-D3(BJ)": 31.5, "r²SCAN-D4": 39.4, "CCSD(T)": 21.4, "range": "18.0 kJ/mol, 62% of their mean size", "signs": "agree"}, "of_which_zero_point_kJ_mol": -0.1, "reaction_entropy_at_298_K_J_mol_K": 41.3, "ωB97M-V_reaction_free_energy_at_1_bar_kJ_mol": {"100 °C": 9.5, "200 °C": 5.9, "300 °C": 2.4, "400 °C": -1.1}, "paths": [{"whole_spin": "singlet", "tries": 192, "path": "The lowest found. A lower one may exist.", "stages": [{"saddle_between": "the reactants' complex and the products' complex, by descents in DFT", "imaginary_mode_cm-1": "66i", "enthalpy_over_the_free_reactants_at_298_K_kJ_mol": {"ωB97M-V": 103.8, "PW6B95-D3(BJ)": 93.9, "PBE0-D3(BJ)": 98.9, "r²SCAN-D4": 94.7, "CCSD(T)": 101.1, "range": "9.9 kJ/mol, 10% of their mean size", "signs": "agree"}, "of_which_zero_point_kJ_mol": 6.9, "entropy_at_298_K_J_mol_K": -162.2, "parting": ["W–F 2.10 Å, order 0.47", "Si–H 1.62 Å, order 0.48"], "forming": ["W–H 1.83 Å, order 0.46", "Si–F 1.83 Å, order 0.58"], "other_bonds_between_the_two": ["W–Si 3.02 Å, order 0.17"], "charge_on_the_first_reactants_atoms_e": -0.01, "structure_Å": "W 0.00 0.00 0.00; F -0.02 -0.06 1.83; F 0.76 -1.57 -0.58; F -1.44 -1.18 0.04; F 0.09 2.06 0.39; F 1.79 0.45 0.06; F -0.32 0.62 -1.68; Cl -3.56 1.79 1.38; Si -1.68 2.39 0.75; H -1.61 0.84 0.27; H -1.22 3.12 1.94; Cl -2.00 3.46 -0.94"}]}], "rates": {"°C": [100, 200, 300, 400], "log10_rate_constant_cm3_per_molecule_and_s": {"ωB97M-V": [-29.5, -26.4, -24.3, -22.8], "PW6B95-D3(BJ)": [-28.1, -25.3, -23.4, -22.1], "PBE0-D3(BJ)": [-28.8, -25.8, -23.9, -22.5], "r²SCAN-D4": [-28.3, -25.4, -23.5, -22.1], "CCSD(T)": [-29.1, -26.1, -24.1, -22.6], "range": [1.4, 1.1, 0.9, 0.7]}, "ωB97M-V_log10_chance_per_collision": [-19.9, -16.8, -14.8, -13.4], "ωB97M-V_limited_at_300_°C_by": "a saddle", "ωB97M-V_tunnelling_factor_at_the_highest_saddle": [1.0, 1.0, 1.0, 1.0]}, "run_times": ["search over shapes, conformers and spins, with the learned potential OrbMol-v2, 4 runs (5 to 7 atoms): 12 to 25 s each on 4 vCPUs (AMD EPYC, Intel Xeon).", "ωB97X-D3(BJ) relaxations and vibrations, and single points in four functionals, in PySCF, 2 runs (7 atoms): 213 to 278 s each on 8 vCPUs (AMD EPYC, Intel Xeon).", "ωB97X-D3(BJ) relaxations and vibrations, and single points in four functionals, in PySCF, 2 runs (5 atoms): 66 to 121 s each on 4 vCPUs (AMD EPYC, Intel Xeon).", "search for a reaction's path, with the learned potential OrbMol-v2, 2 runs (12 atoms): 350 to 461 s each on 16 vCPUs (AMD EPYC).", "ωB97X-D3(BJ) saddle search and vibrations, and single points in four functionals, in PySCF (12 atoms): 3,100 s on 16 vCPUs (Intel Xeon).", "CCSD(T) in a triple-zeta basis, and MP2 in that and a quadruple-zeta one, in PySCF (12 atoms): 4,453 s on 32 vCPUs (Intel Xeon).", "CCSD(T) in a triple-zeta basis, and MP2 in that and a quadruple-zeta one, in PySCF (7 atoms): 630 s on 16 vCPUs (AMD EPYC).", "CCSD(T) in a triple-zeta basis, and MP2 in that and a quadruple-zeta one, in PySCF, 2 runs (5 atoms): 63 to 154 s each on 4 vCPUs (AMD EPYC).", "CCSD(T) in a triple-zeta basis, and MP2 in that and a quadruple-zeta one, in PySCF (7 atoms): 506 s on 8 vCPUs (Intel Xeon)."]}